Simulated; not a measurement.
{"formula": "Sr3ZnO4", "space_group": "Cmmm", "property": "effective masses", "method": {"name": "r²SCAN without spin–orbit coupling or phonons, as the bare bands' conductivity masses, averaged over each edge's carriers at 300 K", "program": "The DFT code and BoltzTraP2 26.3.1", "known_error": "In our tests against HSE06 with spin–orbit coupling, r²SCAN's mean masses were 8% off for the electrons of 12 semiconductors and 13% off for the holes of nine, which were mostly too light."}, "notes": ["A carrier's mass is the harmonic mean over directions.", "The distance to the next band is the least at one k-point, among the states within 0.1 eV of the edge.", "The remaining notes are on the crystal's structure and ground state.", "The gap in r²SCAN is typically 20 to 30% too narrow, by our tests."], "structure": {"cell": {"a": 6.946, "b": 10.49, "c": 3.414}, "sites": [["Sr", "2a", 0, 0, 0], ["Sr", "4f", 0.25, 0.25, 0.5], ["Zn", "2b", 0.5, 0, 0], ["O", "4h", 0.2903, 0, 0.5], ["O", "4i", 0, 0.2312, 0]], "relaxed_in": "r²SCAN", "starting_structure": "a guess, made by putting other elements into a known structure and scaling its cell"}, "values": {"electron_mass_mₑ": 0.35, "electron_masses_by_direction_mₑ": {"along c": 0.3, "along a": 0.36, "along b": 0.4}, "electron_density_of_states_mass_mₑ": 0.34, "effective_density_of_conduction_states_at_300_K_per_cm3": 5e+18, "conduction_bottom_at": "Γ", "distance_to_the_next_conduction_band_eV": 1.44, "hole_mass_mₑ": 1.4, "hole_masses_by_direction_mₑ": {"along a": 0.98, "along c": 0.99, "along b": 7.9}, "hole_density_of_states_mass_mₑ": 3.3, "effective_density_of_valence_states_at_300_K_per_cm3": 1.5e+20, "valence_top_at": "Γ", "distance_to_the_next_valence_band_eV": 0.01}, "ground_state": {"method": "r²SCAN", "program": "dft", "energy_above_hull_meV_per_atom": 192, "magnetic_order": "none"}, "run_times": {"this_property": ["r²SCAN single point with band energies, 2 runs (8 atoms, 80 k-points): 9 s (bands at 164 k-points) and 11 s (bands at 81 k-points) on 4 vCPUs (AMD EPYC).", "r²SCAN single point with band energies, 4 runs (8 atoms, 80 k-points): from 4 s (bands at 320 k-points) to 6 s (bands at 283 k-points) on 16 vCPUs (AMD EPYC), summing to 20 s.", "BoltzTraP2, band interpolation and Boltzmann transport (8 atoms, 5 bands, 754 irreducible k-points): 34 s on 4 vCPUs (Intel Xeon).", "Together these used 8.9 vCPU-minutes."]}}